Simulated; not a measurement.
{"formula": "V12Rh3Pt", "space_group": "Pmmm", "property": "plasma frequency and Fermi velocity", "method": {"name": "r²SCAN", "program": "The DFT code and BoltzTraP2 26.3.1", "known_error": "In our tests on 28 metals, its plasma frequencies missed the measured ones by 13% in the median and were mostly too high, most of all in the magnets Fe and FeSn, at 1.7 and 2.6 times the measured."}, "notes": ["BoltzTraP2 interpolated the bands from 2940 irreducible k-points. The sums over the Fermi surface are at 300 K, without spin–orbit coupling. The plasma frequency is Drude's, unscreened. All electrons are taken to have one mean free path λ, which isn't calculated. Correlations that make electrons heavier are left out."], "values": {"plasma_frequency_eV": 3.4, "rms_fermi_velocity_1e5_m_per_s": 2.98, "resistivity_times_mean_free_path_1e-16_ohm_m2": 13.6, "lowest_plasma_frequency_eV": 3.3, "highest_plasma_frequency_eV": 3.47, "resistivity_times_mean_free_path_along_best_axis_1e-16_ohm_m2": 13.2, "resistivity_times_mean_free_path_along_worst_axis_1e-16_ohm_m2": 14.3}, "structure": {"cell": {"a": 4.756, "b": 4.756, "c": 9.511}, "sites": [["V", "2m", 0, 0.2501, 0], ["V", "2n", 0, 0.2481, 0.5], ["V", "2s", 0.5, 0, 0.1246], ["V", "2s", 0.5, 0, 0.3738], ["V", "4x", 0.2492, 0.5, 0.2483], ["Rh", "1f", 0.5, 0.5, 0], ["Rh", "2q", 0, 0, 0.2499], ["Pt", "1h", 0.5, 0.5, 0.5]], "relaxed_in": "r²SCAN", "starting_structure": "a guess, made by putting other elements into another crystal's structure, and relaxing or resizing it with learned potentials"}, "ground_state": {"method": "r²SCAN", "program": "dft", "energy_above_hull_meV_per_atom": 2, "magnetic_order": "none"}, "notes_on_the_results": {"notes": ["The plasma frequency is 3.47 eV along a, 3.44 along b and 3.30 along c, with a root mean square of 3.40. On their own k-mesh, these sums have 0.67 states per eV and atom at the Fermi level.", "The resistivity times λ is 13.2 × 10⁻¹⁶ Ω m² along a, 13.3 along b and 14.3 along c, with a harmonic mean of 13.6."]}, "run_times": {"this_property": ["r²SCAN single point with band energies, 13 runs (16 atoms, 196 k-points): from 13 s (bands at 80 k-points) to 41 s (bands at 735 k-points) on 16 vCPUs (AMD EPYC), summing to 6.4 min.", "BoltzTraP2, band interpolation and Boltzmann transport, 5 runs (16 atoms, 14 bands): from 4 s (180 irreducible k-points) to 64 s (2,940 irreducible k-points) on 4 vCPUs (AMD EPYC), summing to 87 s.", "Together these used 1.8 vCPU-hours."]}}